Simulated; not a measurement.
{"material": "C2/c Ta₂O₅(110) on P4₂/nmc Zn₃P₂(101)", "family": "junctions of semiconductors and insulators", "design": {"substrate": "Zn3P2", "film": "Ta2O5", "fit": 1}, "method": "One abrupt interface between two stoichiometric slabs in vacuum, at 0 K, with the film strained to the substrate. Indices are on the axes of each space group's standard setting. Each crystal was relaxed beforehand in r²SCAN+rVV10 in VASP. The learned potential PET-MAD ranked its faces and endings, and with D3 chose the arrangement, and but for magnetic metals and some other magnets set the film's thinning and inner displacements and each slab's far face, which DFT holds as they are. r²SCAN+rVV10 in our DFT code (PAW, 480 eV, dipole correction) relaxed up to 6 Å on each side of the interface, and the same atoms of each slab alone, for up to three pairs of endings. The values are those of the pair with the highest work of separation less the cost of its two cuts, which is the potential's less what the bare slabs gain in DFT. Band edges are those of the unstrained bulk crystals in HSE06, plus any spin–orbit shift from r²SCAN in VASP, lined up by the atoms' potentials in each slab's middle, and followed to the interface along any field there.", "check_against_measurements": {"summary": "The valence offsets were compared with published measurements on 103 pairs, whatever face was measured, and the conduction offsets on 40, many of them derived from measured gaps. They were 0.91 and 0.93 eV off (root mean square). Half of the valence offsets were within 0.38 eV, but 19 missed by over 1 eV, and the worst by 3.9 eV. Sorted afterwards, those with a face that is said to be made neutral by a partly filled plane, or with a warning of a field, did no better than predicting no change, and those with a gap of over 6 eV were about 1.2 eV off. The work and the dipole are unchecked. About a fifth of the library was added after this comparison: most of its magnets, ordered alloys and semimetals, every crystal of over 24 atoms, and those with Pr, Nd or a noble gas.", "properties": {"valence offset": {"bar": "missed, with a mean error in a change of 0.92 eV, against a bar of 0.35 and 1.76 for predicting no change", "least_change_taken_as_resolved": "0.95 eV"}, "conduction offset": {"bar": "missed, with a mean error in a change of 0.70 eV, against a bar of 0.35 and 1.42 for predicting no change", "least_change_taken_as_resolved": "0.95 eV"}}}, "known_limit": "Our DFT code often warns that a k-mesh, which is shifted off Γ, lacks the crystal's symmetry. For 107 bulk crystals with that warning, the HSE06 gaps were within 0.1 eV of VASP's. Its effect on the slabs is untested.", "warnings": ["Only those faces of Zn₃P₂ that have small cells were tried, so it may have one of lower energy.", "This is the B form of Ta₂O₅, which is made under pressure, and not the form of usual films.", "Nothing tests how far the two crystals would react in time, or whether this interface could be grown. Other faces, endings or oxygen contents can give very different values."], "substrate": {"formula": "Zn3P2", "space_group": "P4_2/nmc", "lattice_lengths_A": [7.996, 7.996, 11.306], "face": "(101)", "cells_in_the_ending": 1, "outer_planes_before_relaxing": "Zn₅, P₈ at 1.0 Å, Zn₄ at 1.6 Å, Zn₃ at 1.9 Å", "on_the_relaxed_bare_face": "each element's outermost atom lies at a depth of 0.0 Å for Zn and 0.3 Å for P", "hse06_gap_eV": 1.17, "r2scan_rvv10_gap_without_spin_orbit_coupling_eV": 0.67, "spin_orbit_coupling_included": true, "bare_ionisation_energy_eV": 4.55, "bare_electron_affinity_eV": 3.38}, "film": {"formula": "Ta2O5", "space_group": "C2/c", "lattice_lengths_A": [12.798, 4.838, 5.511], "face": "(110)", "cells_in_the_ending": 1, "outer_planes_before_relaxing": "TaO₂, O₂ at 1.0 Å, TaO at 1.4 Å, TaO at 2.2 Å", "on_the_relaxed_bare_face": "each element's outermost atom lies at a depth of 0.0 Å for O and 0.5 Å for Ta", "note": "The lattice lengths are the unstrained crystal's, and the bare levels the strained film's.", "hse06_gap_eV": 4.69, "r2scan_rvv10_gap_without_spin_orbit_coupling_eV": 3.68, "spin_orbit_coupling_included": true, "bare_ionisation_energy_eV": 7.45, "bare_electron_affinity_eV": 2.77}, "fit": "3 cells of Ta₂O₅(110) on 1 of Zn₃P₂(101), with [1-12] along [010], in 110.7 Å² and 328 atoms; the film is strained by +4.4% and −3.6% in the plane and +0.4% along its normal", "values": {"valence_offset_eV": -3.28, "conduction_offset_eV": 0.24, "work_of_separation_J_per_m2": 1.1, "shortest_distance_across_A": 1.97, "interface_dipole_eV": -0.37, "alignment": "straddling (type I), with the lower conduction edge in Zn₃P₂ and the higher valence edge in Zn₃P₂"}, "standard_errors": {}, "definitions": {"valence_offset_eV": "The film's valence edge less the substrate's.", "conduction_offset_eV": "The film's conduction edge less the substrate's.", "work_of_separation_J_per_m2": "The energy to part the interface into two relaxed slabs, with the film still strained.", "shortest_distance_across_A": "The shortest distance between an atom of the substrate and one of the film.", "interface_dipole_eV": "How far joining raises the film's levels against the substrate's, from where a common vacuum level puts them."}, "search": ["the learned potential PET-MAD, with D3's dispersion, relaxed 32 placings of 2 pairs of endings, and has a work of separation of 1.16 J/m² for this one", "Zn₃P₂ ends, before relaxing and in one cell of its face, in Zn₅, P₈ at 1.0 Å, Zn₄ at 1.6 Å, Zn₃ at 1.9 Å", "Ta₂O₅ ends, before relaxing and in one cell of its face, in TaO₂, O₂ at 1.0 Å, TaO at 1.4 Å, TaO at 2.2 Å"], "other_endings": ["in the same DFT with Zn₃P₂ ending in Zn₃, Zn₄ at 0.4 Å, P₈ at 1.0 Å, Zn₅ at 1.9 Å, which ranks 0.03 J/m² behind: valence offset −3.33 eV, conduction offset +0.19 eV, dipole −0.65 eV and work of separation 1.05 J/m², with a bare ionisation energy of 4.78 eV for Zn₃P₂ and O–Zn nearest across (its joined cell's furthest atom, of Zn, moved 1.05 Å)"], "bonding": "shortest distance across 1.97 Å (O–Zn, the film's atom first); contacts within 1.17 times their covalent radii and 0.7 Å of both atoms' shortest: O–Zn 4.5 per nm² at 1.97–2.07 Å, Ta–P 2.7 per nm² at 2.61–2.75 Å, Ta–Zn 0.9 per nm² at 2.99 Å", "structure": {"cell_A": [[7.996, 0.0, 0.0], [0.0, 13.848, 0.0], [0.0, 0.0, 57.6]], "symbols": "Zn Zn Zn Zn Zn P P P P P P P P Zn Zn Zn Zn Zn Zn Zn Zn Zn Zn Zn Zn Zn Zn P P P P P P P P Zn Zn Zn Zn Zn Zn Zn Zn Zn Zn P P P P P P P P Zn Zn Zn Zn Zn Zn Zn Zn Zn Zn Zn Zn Zn Zn P P P P P P P P Zn Zn Zn Zn Zn Zn Zn Zn Zn Zn P P P P P P P P Zn Zn Zn Zn Zn Zn Zn Zn Zn Zn Zn Zn Zn Zn P P P P P P P P Zn Zn Zn Zn Zn Zn Zn Zn Zn Zn P P P P P P P P Zn Zn Zn Zn Zn Zn Zn Zn Zn Zn Zn Zn Zn Zn P P P P P P P P Zn Zn Zn Zn Zn O Ta O O O Ta O O Ta O O O Ta O O Ta O O O Ta O O Ta O O O Ta O O Ta O O O Ta O O Ta O O O Ta O O Ta O O O Ta O O Ta O O O Ta O O Ta O O O Ta O O Ta O O O Ta O O Ta O O O Ta O O Ta O O O Ta O O Ta O O O Ta O O Ta O O O Ta O O Ta O O O Ta O O Ta O O O Ta O O Ta O O O Ta O O Ta O O O Ta O O Ta O O O Ta O O Ta O O O Ta O O Ta O O O Ta O O Ta O O O Ta O O Ta O O O Ta O O Ta O O O Ta O", "substrate_atoms": 160, "positions_from_the_learned_potential_A": [[7.99, 9.31, 7.37], [5.9, 5.82, 7.36], [2.1, 5.82, 7.35], [3.99, 2.34, 7.22], [3.99, 9.12, 7.56], [7.99, 4.67, 7.53], [3.99, 4.59, 7.57], [8.0, 11.6, 7.77], [2.01, 1.18, 7.8], [1.93, 8.08, 7.73], [6.05, 8.09, 7.73], [5.97, 1.18, 7.8], [4.0, 11.48, 7.72], [7.99, 0.06, 7.42], [3.99, 13.73, 8.34], [5.99, 11.12, 8.79], [2.01, 11.12, 8.79], [1.48, 3.26, 8.79], [6.51, 3.26, 8.79], [0.01, 6.58, 8.91], [4.0, 4.73, 9.97], [2.26, 8.15, 10.14], [5.74, 8.15, 10.14], [6.0, 0.83, 10.22], [2.0, 0.83, 10.23], [7.99, 11.66, 10.52], [3.99, 11.53, 10.65], [7.99, 0.07, 11.07], [1.96, 10.33, 11.06], [2.04, 3.47, 11.05], [5.96, 3.47, 11.05], [6.03, 10.33, 11.06], [7.99, 6.9, 11.14], [4.0, 13.85, 11.09], [3.99, 6.84, 11.04], [0.0, 2.63, 11.97], [0.0, 9.02, 12.0], [6.26, 5.6, 12.0], [1.74, 5.6, 12.0], [4.0, 2.54, 12.03], [0.0, 13.61, 13.36], [4.0, 7.14, 13.39], [5.74, 10.55, 13.39], [2.26, 10.55, 13.39], [4.0, 13.53, 13.42], [0.0, 9.27, 14.3], [4.0, 9.26, 14.31], [0.0, 2.34, 14.31], [2.03, 5.79, 14.35], [1.97, 12.71, 14.35], [6.03, 12.71, 14.35], [5.97, 5.79, 14.35], [4.0, 2.26, 14.36], [0.0, 4.63, 14.81], [4.0, 4.55, 14.87], [6.02, 1.35, 15.0], [1.97, 1.35, 15.0], [1.74, 7.99, 15.21], [6.26, 7.99, 15.21], [0.0, 11.36, 15.31], [4.0, 9.41, 16.61], [2.26, 12.78, 16.71], [5.74, 12.78, 16.71], [5.97, 5.57, 16.92], [2.02, 5.57, 16.92], [0.0, 2.37, 17.05], [4.0, 2.29, 17.11], [0.0, 4.66, 17.56], [1.97, 1.14, 17.57], [2.03, 8.06, 17.57], [5.97, 8.06, 17.57], [6.03, 1.14, 17.57], [0.0, 11.51, 17.61], [4.0, 4.58, 17.61], [4.0, 11.5, 17.62], [0.0, 7.24, 18.5], [0.0, 13.63, 18.53], [6.26, 10.22, 18.53], [1.74, 10.22, 18.53], [4.0, 7.16, 18.56], [0.0, 4.38, 19.89], [4.0, 11.75, 19.92], [5.74, 1.32, 19.92], [2.26, 1.32, 19.92], [4.0, 4.3, 19.95], [0.0, 0.04, 20.83], [4.0, 0.03, 20.83], [0.0, 6.95, 20.83], [2.03, 10.4, 20.88], [1.97, 3.48, 20.88], [6.03, 3.48, 20.88], [5.97, 10.4, 20.88], [4.0, 6.88, 20.89], [0.0, 9.25, 21.34], [4.0, 9.17, 21.4], [6.02, 5.97, 21.53], [1.97, 5.97, 21.53], [1.74, 12.61, 21.73], [6.26, 12.61, 21.73], [0.0, 2.12, 21.83], [4.0, 0.18, 23.14], [2.26, 3.55, 23.24], [5.74, 3.55, 23.24], [5.97, 10.19, 23.44], [2.02, 10.19, 23.44], [0.0, 6.99, 23.58], [4.0, 6.91, 23.64], [0.0, 9.27, 24.09], [1.97, 5.75, 24.1], [2.03, 12.68, 24.1], [5.97, 12.68, 24.1], [6.03, 5.75, 24.1], [0.0, 2.28, 24.14], [4.0, 9.2, 24.14], [4.0, 2.26, 24.15], [0.0, 11.86, 25.03], [0.0, 4.4, 25.06], [6.26, 0.98, 25.06], [1.74, 0.98, 25.06], [4.0, 11.78, 25.09], [0.0, 9.0, 26.42], [5.74, 5.94, 26.45], [2.26, 5.94, 26.45], [4.0, 2.52, 26.45], [4.0, 8.91, 26.47], [7.95, 4.59, 27.36], [4.02, 4.65, 27.32], [7.99, 11.54, 27.35], [2.02, 1.12, 27.34], [1.99, 8.1, 27.4], [6.04, 8.04, 27.4], [5.91, 1.2, 27.4], [4.01, 11.47, 27.36], [7.95, 0.01, 27.73], [3.93, 13.71, 28.07], [6.0, 10.79, 28.26], [2.0, 10.8, 28.24], [1.74, 3.32, 28.12], [6.21, 3.36, 28.41], [0.05, 6.72, 28.27], [3.85, 4.88, 29.58], [2.21, 8.16, 29.78], [5.46, 8.25, 29.65], [5.86, 0.74, 29.78], [1.86, 0.89, 29.86], [7.86, 11.67, 30.43], [3.95, 11.59, 31.14], [7.85, 0.13, 30.73], [1.87, 10.38, 30.66], [2.24, 3.31, 30.44], [5.9, 3.44, 30.84], [5.9, 10.37, 30.58], [0.21, 6.86, 30.58], [3.86, 0.01, 30.6], [3.99, 6.81, 30.85], [0.12, 2.98, 31.23], [7.69, 9.02, 31.31], [6.27, 5.78, 31.08], [1.78, 5.44, 31.53], [3.98, 2.1, 31.82], [4.08, 10.27, 50.38], [0.19, 6.92, 49.82], [1.76, 7.88, 50.28], [0.99, 10.23, 49.33], [7.17, 8.28, 49.27], [2.81, 9.39, 49.18], [0.85, 6.02, 48.4], [4.09, 8.33, 48.32], [7.86, 9.7, 47.92], [3.04, 10.76, 47.83], [1.45, 8.58, 47.47], [3.08, 6.48, 46.74], [5.06, 7.58, 46.76], [6.59, 8.61, 46.74], [0.33, 6.61, 45.7], [1.85, 7.76, 45.7], [3.8, 8.81, 45.67], [2.69, 11.25, 44.95], [1.1, 9.12, 44.71], [7.18, 5.7, 44.49], [2.64, 6.93, 44.17], [0.54, 4.68, 43.73], [1.34, 10.53, 43.41], [7.41, 7.11, 43.19], [3.15, 9.6, 42.95], [4.72, 7.4, 42.27], [6.66, 8.47, 42.15], [0.2, 9.6, 42.16], [1.92, 7.5, 41.22], [3.46, 8.64, 41.22], [0.07, 5.08, 41.11], [6.97, 7.51, 40.43], [2.71, 9.99, 40.19], [0.79, 6.57, 39.97], [4.25, 7.8, 39.65], [2.15, 5.55, 39.21], [2.95, 11.4, 38.88], [1.03, 7.98, 38.67], [7.43, 5.85, 38.43], [6.32, 8.29, 37.72], [0.29, 9.36, 37.7], [1.8, 10.5, 37.65], [3.48, 8.48, 36.64], [7.69, 4.88, 36.68], [1.7, 6.01, 36.62], [0.62, 8.53, 35.9], [7.01, 6.33, 35.7], [2.22, 7.43, 35.47], [0.58, 4.2, 35.08], [3.89, 6.59, 34.86], [7.27, 7.67, 34.36], [2.82, 8.83, 33.99], [1.08, 6.85, 34.07], [0.18, 9.16, 33.19], [1.89, 10.18, 33.3], [3.51, 11.42, 33.11], [6.75, 5.65, 50.38], [2.86, 2.3, 49.82], [4.43, 3.27, 50.28], [3.66, 5.61, 49.33], [1.84, 3.66, 49.27], [5.47, 4.77, 49.18], [3.52, 1.4, 48.4], [6.76, 3.71, 48.32], [2.53, 5.08, 47.92], [5.71, 6.15, 47.83], [4.11, 3.96, 47.47], [5.75, 1.86, 46.74], [7.73, 2.96, 46.76], [1.26, 3.99, 46.74], [3.0, 1.99, 45.7], [4.51, 3.15, 45.7], [6.47, 4.19, 45.67], [5.36, 6.64, 44.95], [3.77, 4.51, 44.71], [1.85, 1.09, 44.49], [5.31, 2.32, 44.17], [3.21, 0.07, 43.73], [4.0, 5.92, 43.41], [2.08, 2.5, 43.19], [5.82, 4.98, 42.95], [7.39, 2.79, 42.27], [1.33, 3.85, 42.15], [2.87, 4.99, 42.16], [4.59, 2.89, 41.22], [6.12, 4.02, 41.22], [2.73, 0.47, 41.11], [1.64, 2.89, 40.43], [5.38, 5.38, 40.19], [3.46, 1.96, 39.97], [6.92, 3.19, 39.65], [4.82, 0.94, 39.21], [5.61, 6.78, 38.88], [3.69, 3.37, 38.67], [2.1, 1.23, 38.43], [0.98, 3.68, 37.7], [2.95, 4.72, 37.67], [4.47, 5.86, 37.64], [6.17, 3.79, 36.54], [2.4, 0.26, 36.67], [4.43, 1.43, 36.53], [3.27, 3.86, 35.84], [1.69, 1.71, 35.6], [4.98, 2.81, 35.33], [3.32, 13.41, 35.09], [6.44, 1.95, 34.49], [1.89, 3.08, 34.36], [5.34, 4.34, 34.01], [3.7, 2.32, 33.78], [2.71, 4.76, 33.12], [4.39, 5.72, 33.36], [6.14, 6.77, 33.08], [1.41, 1.04, 50.38], [5.52, 11.53, 49.82], [7.09, 12.5, 50.28], [6.32, 0.99, 49.33], [4.51, 12.9, 49.27], [0.14, 0.16, 49.18], [6.18, 10.63, 48.4], [1.43, 12.94, 48.32], [5.2, 0.47, 47.92], [0.38, 1.53, 47.83], [6.78, 13.19, 47.47], [0.42, 11.09, 46.74], [2.4, 12.19, 46.76], [3.92, 13.23, 46.74], [5.66, 11.23, 45.7], [7.18, 12.38, 45.7], [1.14, 13.43, 45.67], [0.03, 2.02, 44.95], [6.43, 13.74, 44.71], [4.51, 10.32, 44.49], [7.97, 11.55, 44.17], [5.87, 9.3, 43.73], [6.67, 1.3, 43.41], [4.75, 11.73, 43.19], [0.49, 0.36, 42.95], [2.06, 12.02, 42.27], [4.0, 13.08, 42.15], [5.53, 0.37, 42.16], [7.25, 12.12, 41.22], [0.79, 13.25, 41.22], [5.4, 9.7, 41.11], [4.3, 12.12, 40.43], [0.05, 0.76, 40.19], [6.12, 11.19, 39.97], [1.59, 12.42, 39.65], [7.48, 10.17, 39.21], [0.28, 2.17, 38.88], [6.36, 12.6, 38.67], [4.76, 10.46, 38.43], [3.67, 12.93, 37.71], [5.63, 0.13, 37.68], [7.15, 1.27, 37.63], [0.89, 13.05, 36.65], [5.03, 9.49, 36.68], [7.05, 10.62, 36.64], [6.01, 13.13, 35.91], [4.38, 10.95, 35.68], [7.63, 11.98, 35.44], [5.94, 8.76, 35.1], [1.24, 11.13, 34.72], [4.68, 12.32, 34.38], [0.21, 13.5, 34.12], [6.47, 11.44, 34.08], [5.57, 13.68, 33.15], [7.2, 0.78, 33.2], [0.7, 2.3, 33.03]], "relaxed_positions_A": [[7.99, 9.31, 7.37], [5.9, 5.82, 7.36], [2.1, 5.82, 7.35], [3.99, 2.34, 7.22], [3.99, 9.12, 7.56], [7.99, 4.67, 7.53], [3.99, 4.59, 7.57], [8.0, 11.6, 7.77], [2.01, 1.18, 7.8], [1.93, 8.08, 7.73], [6.05, 8.09, 7.73], [5.97, 1.18, 7.8], [4.0, 11.48, 7.72], [7.99, 0.06, 7.42], [3.99, 13.73, 8.34], [5.99, 11.12, 8.79], [2.01, 11.12, 8.79], [1.48, 3.26, 8.79], [6.51, 3.26, 8.79], [0.01, 6.58, 8.91], [4.0, 4.73, 9.97], [2.26, 8.15, 10.14], [5.74, 8.15, 10.14], [6.0, 0.83, 10.22], [2.0, 0.83, 10.23], [7.99, 11.66, 10.52], [3.99, 11.53, 10.65], [7.99, 0.07, 11.07], [1.96, 10.33, 11.06], [2.04, 3.47, 11.05], [5.96, 3.47, 11.05], [6.03, 10.33, 11.06], [7.99, 6.9, 11.14], [4.0, 13.85, 11.09], [3.99, 6.84, 11.04], [0.0, 2.63, 11.97], [0.0, 9.02, 12.0], [6.26, 5.6, 12.0], [1.74, 5.6, 12.0], [4.0, 2.54, 12.03], [0.0, 13.61, 13.36], [4.0, 7.14, 13.39], [5.74, 10.55, 13.39], [2.26, 10.55, 13.39], [4.0, 13.53, 13.42], [0.0, 9.27, 14.3], [4.0, 9.26, 14.31], [0.0, 2.34, 14.31], [2.03, 5.79, 14.35], [1.97, 12.71, 14.35], [6.03, 12.71, 14.35], [5.97, 5.79, 14.35], [4.0, 2.26, 14.36], [0.0, 4.63, 14.81], [4.0, 4.55, 14.87], [6.02, 1.35, 15.0], [1.97, 1.35, 15.0], [1.74, 7.99, 15.21], [6.26, 7.99, 15.21], [0.0, 11.36, 15.31], [4.0, 9.41, 16.61], [2.26, 12.78, 16.71], [5.74, 12.78, 16.71], [5.97, 5.57, 16.92], [2.02, 5.57, 16.92], [0.0, 2.37, 17.05], [4.0, 2.29, 17.11], [0.0, 4.66, 17.56], [1.97, 1.14, 17.57], [2.03, 8.06, 17.57], [5.97, 8.06, 17.57], [6.03, 1.14, 17.57], [0.0, 11.51, 17.61], [4.0, 4.58, 17.61], [4.0, 11.5, 17.62], [0.0, 7.24, 18.5], [0.0, 13.63, 18.53], [6.26, 10.22, 18.53], [1.74, 10.22, 18.53], [4.0, 7.16, 18.56], [0.0, 4.38, 19.89], [4.0, 11.75, 19.92], [5.74, 1.32, 19.92], [2.26, 1.32, 19.92], [4.0, 4.3, 19.95], [0.0, 0.04, 20.83], [4.0, 0.03, 20.83], [0.0, 6.95, 20.83], [2.03, 10.4, 20.88], [1.97, 3.48, 20.88], [6.03, 3.48, 20.88], [5.97, 10.4, 20.88], [4.0, 6.88, 20.89], [0.0, 9.25, 21.34], [4.0, 9.17, 21.4], [6.02, 5.97, 21.53], [1.97, 5.97, 21.53], [1.74, 12.61, 21.73], [6.26, 12.61, 21.73], [0.0, 2.12, 21.83], [4.0, 0.18, 23.14], [2.26, 3.55, 23.24], [5.74, 3.55, 23.24], [5.97, 10.19, 23.44], [2.02, 10.19, 23.44], [0.0, 6.99, 23.58], [4.0, 6.91, 23.64], [0.0, 9.27, 24.09], [1.97, 5.75, 24.1], [2.03, 12.68, 24.1], [5.97, 12.68, 24.1], [6.03, 5.75, 24.1], [0.0, 2.28, 24.14], [4.0, 9.2, 24.14], [4.0, 2.26, 24.15], [0.0, 11.86, 25.03], [0.0, 4.4, 25.06], [6.26, 0.98, 25.06], [1.74, 0.98, 25.06], [4.0, 11.78, 25.09], [0.0, 9.0, 26.42], [5.74, 5.94, 26.45], [2.26, 5.94, 26.45], [4.0, 2.52, 26.45], [4.0, 8.91, 26.47], [7.94, 4.59, 27.38], [4.02, 4.65, 27.33], [7.96, 11.55, 27.38], [2.0, 1.12, 27.36], [2.0, 8.11, 27.43], [6.03, 8.05, 27.42], [5.9, 1.2, 27.42], [4.0, 11.48, 27.38], [7.94, 0.02, 27.61], [3.9, 13.71, 28.08], [5.97, 10.76, 28.28], [1.98, 10.75, 28.16], [1.75, 3.33, 28.12], [6.22, 3.34, 28.45], [0.05, 6.71, 28.28], [3.79, 4.91, 29.58], [2.23, 8.17, 29.79], [5.48, 8.23, 29.68], [5.83, 0.63, 29.76], [1.83, 0.87, 29.85], [7.84, 11.67, 30.4], [3.94, 11.59, 31.14], [7.82, 0.13, 30.77], [1.87, 10.38, 30.71], [2.26, 3.31, 30.47], [5.91, 3.43, 30.88], [5.88, 10.35, 30.64], [0.2, 6.86, 30.62], [3.81, -0.0, 30.66], [3.97, 6.81, 30.9], [0.13, 2.97, 31.22], [7.69, 9.02, 31.33], [6.25, 5.75, 31.04], [1.77, 5.44, 31.56], [4.0, 2.12, 31.83], [4.09, 10.29, 50.41], [0.21, 6.94, 49.86], [1.78, 7.91, 50.32], [1.0, 10.25, 49.37], [7.19, 8.3, 49.31], [2.82, 9.41, 49.22], [0.87, 6.04, 48.44], [4.11, 8.35, 48.36], [7.88, 9.72, 47.96], [3.06, 10.79, 47.87], [1.46, 8.6, 47.51], [3.1, 6.5, 46.78], [5.08, 7.6, 46.79], [6.6, 8.63, 46.78], [0.35, 6.63, 45.74], [1.86, 7.79, 45.74], [3.82, 8.83, 45.71], [2.71, 11.28, 44.99], [1.11, 9.15, 44.75], [7.19, 5.73, 44.53], [2.66, 6.96, 44.21], [0.55, 4.71, 43.77], [1.35, 10.55, 43.45], [7.43, 7.13, 43.23], [3.17, 9.62, 42.99], [4.74, 7.42, 42.31], [6.68, 8.49, 42.19], [0.22, 9.62, 42.2], [1.94, 7.53, 41.26], [3.47, 8.66, 41.26], [0.08, 5.11, 41.14], [6.98, 7.53, 40.47], [2.73, 10.01, 40.22], [0.8, 6.6, 40.01], [4.27, 7.83, 39.68], [2.16, 5.58, 39.25], [2.96, 11.42, 38.92], [1.04, 8.0, 38.71], [7.44, 5.87, 38.46], [6.34, 8.31, 37.78], [0.3, 9.38, 37.72], [1.82, 10.53, 37.68], [3.49, 8.5, 36.68], [7.7, 4.9, 36.71], [1.72, 6.03, 36.67], [0.65, 8.55, 35.95], [7.05, 6.35, 35.72], [2.24, 7.45, 35.49], [0.61, 4.19, 35.14], [3.88, 6.56, 34.92], [7.29, 7.7, 34.35], [2.84, 8.81, 34.0], [1.09, 6.85, 34.11], [0.19, 9.16, 33.23], [1.92, 10.18, 33.31], [3.53, 11.42, 33.16], [6.76, 5.68, 50.41], [2.87, 2.32, 49.86], [4.44, 3.29, 50.32], [3.67, 5.63, 49.37], [1.85, 3.69, 49.31], [5.49, 4.79, 49.22], [3.53, 1.42, 48.44], [6.77, 3.73, 48.36], [2.55, 5.11, 47.96], [5.72, 6.17, 47.87], [4.13, 3.98, 47.51], [5.76, 1.88, 46.78], [7.74, 2.98, 46.79], [1.27, 4.02, 46.78], [3.01, 2.02, 45.74], [4.53, 3.17, 45.74], [6.48, 4.22, 45.71], [5.37, 6.66, 44.99], [3.78, 4.53, 44.75], [1.86, 1.11, 44.53], [5.32, 2.34, 44.21], [3.22, 0.09, 43.77], [4.01, 5.94, 43.45], [2.09, 2.52, 43.23], [5.83, 5.0, 42.99], [7.4, 2.81, 42.31], [1.35, 3.87, 42.19], [2.88, 5.01, 42.2], [4.6, 2.91, 41.26], [6.14, 4.04, 41.26], [2.75, 0.49, 41.14], [1.65, 2.91, 40.47], [5.39, 5.4, 40.22], [3.47, 1.98, 40.01], [6.93, 3.21, 39.68], [4.83, 0.96, 39.25], [5.63, 6.81, 38.92], [3.71, 3.39, 38.71], [2.11, 1.25, 38.46], [1.01, 3.69, 37.76], [2.97, 4.74, 37.68], [4.49, 5.88, 37.68], [6.19, 3.81, 36.59], [2.42, 0.29, 36.69], [4.45, 1.44, 36.59], [3.3, 3.88, 35.91], [1.74, 1.73, 35.64], [5.0, 2.83, 35.35], [3.35, 13.41, 35.15], [6.45, 1.97, 34.52], [1.92, 3.11, 34.35], [5.37, 4.36, 34.05], [3.73, 2.32, 33.85], [2.73, 4.72, 33.18], [4.41, 5.74, 33.4], [6.13, 6.81, 33.12], [1.43, 1.06, 50.41], [5.54, 11.55, 49.86], [7.11, 12.52, 50.32], [6.33, 1.02, 49.37], [4.52, 12.92, 49.31], [0.16, 0.18, 49.22], [6.2, 10.66, 48.44], [1.44, 12.97, 48.36], [5.21, 0.49, 47.96], [0.39, 1.56, 47.87], [6.79, 13.22, 47.51], [0.43, 11.12, 46.78], [2.41, 12.22, 46.79], [3.94, 13.25, 46.78], [5.68, 11.25, 45.74], [7.19, 12.4, 45.74], [1.15, 13.45, 45.71], [0.04, 2.04, 44.99], [6.45, 13.76, 44.75], [4.52, 10.34, 44.53], [7.99, 11.57, 44.21], [5.88, 9.32, 43.77], [6.68, 1.32, 43.45], [4.76, 11.75, 43.23], [0.5, 0.39, 42.99], [2.07, 12.04, 42.31], [4.01, 13.11, 42.19], [5.55, 0.39, 42.2], [7.27, 12.14, 41.26], [0.81, 13.28, 41.26], [5.41, 9.72, 41.14], [4.32, 12.14, 40.47], [0.06, 0.78, 40.22], [6.14, 11.21, 40.01], [1.6, 12.44, 39.68], [7.5, 10.19, 39.25], [0.3, 2.19, 38.92], [6.37, 12.62, 38.71], [4.78, 10.49, 38.46], [3.69, 12.94, 37.77], [5.64, 0.15, 37.69], [7.17, 1.29, 37.67], [0.92, 13.07, 36.68], [5.05, 9.51, 36.71], [7.07, 10.64, 36.68], [6.04, 13.15, 35.95], [4.42, 10.97, 35.72], [7.66, 12.0, 35.47], [5.96, 8.76, 35.16], [1.24, 11.13, 34.74], [4.7, 12.34, 34.37], [0.23, 13.5, 34.14], [6.48, 11.44, 34.12], [5.59, 13.69, 33.19], [7.23, 0.8, 33.22], [0.73, 2.28, 33.08]], "largest_force_eV_per_A": 0.024}, "run_times": ["structure search with the learned potential PET-MAD and D3 (328 atoms): 1,175 s on 16 vCPUs (Intel Xeon).", "r²SCAN+rVV10 potentials and edges of a bulk crystal in our DFT code, 2 runs (14 to 40 atoms): 9 to 21 s each on 16 vCPUs (AMD EPYC, Intel Xeon).", "HSE06 band edges of a bulk crystal in our DFT code (40 atoms): 12 s on 60 vCPUs (AMD EPYC).", "HSE06 band edges of a bulk crystal in our DFT code (14 atoms): 10 s on 16 vCPUs (AMD EPYC).", "r²SCAN+rVV10 relaxation of a slab in our DFT code, 5 runs (160 to 328 atoms): 140 to 2,214 s each on 16 vCPUs (AMD EPYC, Intel Xeon).", "r²SCAN+rVV10 single point of a slab in our DFT code, 2 runs (328 atoms): 334 to 431 s each on 60 vCPUs (AMD EPYC).", "r²SCAN+rVV10 single point of a slab in our DFT code, 3 runs (160 to 168 atoms): 123 to 178 s each on 16 vCPUs (AMD EPYC, Intel Xeon)."]}